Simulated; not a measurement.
{"series": "Adsorption of the compounds MCl4 on AlN(10-10), with one OH on each top Al and one H on each top N", "what_changes": "the central atom M", "about": "These values are gathered from the members' own records, and the series may have further members that aren't given here. A pair of members is compared in the methods that have both. The methods disagree on it if two put it in opposite orders, each by more than any stated margin, and it's otherwise too close to tell if one is within that margin. Signs are counted likewise. A percentage is null where the mean size is within the margin. Agreement between methods doesn't show that they're right.", "quantities": [{"quantity": "adsorption energy, in eV", "methods_and_checks": ["Plane-wave PAW DFT, with one adsorbate in a periodic slab's cell. A learned potential proposed the poses, r²SCAN+rVV10 relaxed the best, and the other functionals took its lowest structure, which they relaxed again on metals and left as it was elsewhere, so another form may be lower in them. Each value is for the lowest structure found in which the adsorbate stays whole, counted from the clean slab and the free adsorbate, and is negative for binding. A member that reacted in every start, or in effect in its lowest structure, is missing. Reactions weren't searched for and no barrier was calculated, so a member with no remark on a lower product may be only metastable too. Members can also differ in their cell, as each one's coverage shows, and unlike surfaces in their slab's thickness and in how fully they're ended."], "members": [{"member": "SiCl4", "note": "1.1 per nm²; Si bonded to the surface's O at 1.89 Å, hydrogen-bonded; counted from a metastable form of the clean slab; the search also met a lower product of a reaction, at -1.51 eV in r²SCAN+rVV10; its class is unchecked against measurements", "r²SCAN+rVV10": -0.62, "rev-vdW-DF2": -0.43, "RPBE-D3": -0.22, "HSE06-D3": -0.75, "ωB97M-V": -0.71}, {"member": "TiCl4", "note": "1.1 per nm²; Ti bonded to the surface's O at 2.15 Å, hydrogen-bonded; counted from a metastable form of the clean slab; its class is unchecked against measurements", "r²SCAN+rVV10": -1.71, "rev-vdW-DF2": -1.38, "RPBE-D3": -1.36, "HSE06-D3": -1.86, "ωB97M-V": -1.79}, {"member": "ZrCl4", "note": "1.1 per nm²; Zr bonded to the surface's O at 2.26 Å, hydrogen-bonded; counted from a metastable form of the clean slab; its class is unchecked against measurements", "r²SCAN+rVV10": -2.38, "rev-vdW-DF2": -2.03, "RPBE-D3": -1.92, "HSE06-D3": -2.54, "ωB97M-V": -2.55}, {"member": "HfCl4", "note": "1.1 per nm²; Hf bonded to the surface's O at 2.23 Å, hydrogen-bonded; counted from a metastable form of the clean slab; its class is unchecked against measurements", "r²SCAN+rVV10": -2.44, "rev-vdW-DF2": -2.06, "RPBE-D3": -1.94, "HSE06-D3": -2.59, "ωB97M-V": -2.6}], "agreement": {"margin": 0.05, "all methods": {"on_each_member's_sign": {"agree": 4, "disagree": 0}, "on_each_pair's_order": {"agree": 5, "disagree": 0, "too_close_to_tell": 1}}, "rev-vdW-DF2 against r²SCAN+rVV10": {"on_each_member's_sign": {"agree": 4, "disagree": 0}, "on_each_pair's_order": {"agree": 5, "disagree": 0, "too_close_to_tell": 1}, "mean_difference": 0.312, "mean_absolute_difference_as_percent_of_the_mean_size": 17.5, "mean_absolute_difference_in_changes_between_members_as_percent_of_their_mean_size": 9.6}, "RPBE-D3 against r²SCAN+rVV10": {"on_each_member's_sign": {"agree": 4, "disagree": 0}, "on_each_pair's_order": {"agree": 5, "disagree": 0, "too_close_to_tell": 1}, "mean_difference": 0.427, "mean_absolute_difference_as_percent_of_the_mean_size": 23.9, "mean_absolute_difference_in_changes_between_members_as_percent_of_their_mean_size": 8.3}, "HSE06-D3 against r²SCAN+rVV10": {"on_each_member's_sign": {"agree": 4, "disagree": 0}, "on_each_pair's_order": {"agree": 5, "disagree": 0, "too_close_to_tell": 1}, "mean_difference": -0.148, "mean_absolute_difference_as_percent_of_the_mean_size": 8.3, "mean_absolute_difference_in_changes_between_members_as_percent_of_their_mean_size": 1.5}, "ωB97M-V against r²SCAN+rVV10": {"on_each_member's_sign": {"agree": 4, "disagree": 0}, "on_each_pair's_order": {"agree": 5, "disagree": 0, "too_close_to_tell": 1}, "mean_difference": -0.125, "mean_absolute_difference_as_percent_of_the_mean_size": 7.0, "mean_absolute_difference_in_changes_between_members_as_percent_of_their_mean_size": 5.5}}}]}